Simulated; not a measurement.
{"material": "amorphous Si₅₈Al₂₃Sc₁₉ oxide", "family": "silicate, aluminate and oxynitride glasses", "design": {"Al": 23, "Mg": 0, "Sr": 0, "La": 0, "Y": 0, "Sc": 19, "Ta": 0, "Ti": 0, "nitrogen": 0}, "nominal_atomic_percent": {"Si": 20.79, "Al": 8.24, "Sc": 6.81, "O": 64.16}, "method": "One small cell of this glass, which a learned potential quenched from the melt. r²SCAN in the DFT code relaxed the atoms without spin, in a cell whose volume the potential had set, and HSE06 was run on the result. A gap lies between a cell's highest filled and lowest empty levels at Γ, so tail and defect states count. The formation energy is from the elements' crystals and O₂ and N₂ molecules, with no correction. The quench is many orders of magnitude faster than any real melt's, and the glass has no hydrogen or pores, so a deposited film may be denser or lighter. This composition may crystallise or unmix when it is really melted.", "check_against_measurements": "None of these values has been checked against measurements.", "atoms_in_the_cell": {"Al": 7, "O": 52, "Sc": 5, "Si": 17}, "shows_crystalline_order": false, "formation_energy_ev_per_atom": -3.074, "r2scan_gap_ev": 3.784, "hse06_gap_ev": 5.199, "relaxation": {"converged": true, "steps": 5, "energy_change_ev": -0.085, "largest_force_left_ev_per_angstrom": 0.053}, "structure_from_the_learned_potential": {"cubic_cell_side_angstrom": 10.41, "positions_angstrom": {"Al": [[9.163, 8.858, 7.738], [2.555, 9.215, 0.896], [9.635, 5.353, 0.661], [0.923, 1.585, 0.47], [1.156, 2.492, 5.464], [0.081, 8.656, 10.39], [6.131, 6.405, 4.766]], "O": [[1.207, 3.828, 4.218], [4.801, 7.338, 4.16], [2.326, 2.392, 10.02], [2.476, 1.395, 5.565], [1.083, 2.396, 2.004], [2.323, 6.81, 4.046], [5.006, 0.64, 5.713], [6.686, 8.376, 10.367], [9.241, 5.699, 5.631], [3.527, 4.847, 7.206], [1.186, 3.706, 6.812], [9.28, 4.642, 9.434], [9.624, 8.305, 6.128], [1.143, 6.384, 6.736], [2.85, 7.706, 8.276], [5.883, 6.142, 9.33], [7.249, 6.885, 2.201], [9.556, 7.445, 3.542], [5.272, 8.462, 8.161], [3.869, 6.536, 0.71], [6.945, 0.532, 0.288], [9.471, 7.161, 0.871], [9.031, 9.493, 9.844], [6.394, 4.944, 3.617], [9.147, 0.196, 7.46], [9.05, 2.89, 7.594], [10.036, 1.759, 5.439], [2.874, 4.526, 2.413], [4.03, 4.126, 4.899], [5.411, 2.946, 6.908], [7.326, 2.797, 9.561], [3.671, 9.528, 10.043], [3.319, 10.175, 7.503], [5.88, 5.509, 6.226], [3.15, 9.265, 5.039], [8.385, 4.61, 1.633], [8.277, 9.247, 1.889], [4.854, 1.799, 9.668], [7.415, 7.492, 4.929], [0.255, 8.101, 8.641], [3.118, 8.645, 2.469], [1.079, 10.232, 0.567], [6.418, 0.785, 8.033], [4.021, 4.197, 9.949], [1.497, 7.813, 0.617], [9.933, 2.149, 10.036], [1.279, 5.62, 9.076], [7.835, 7.707, 8.121], [5.772, 4.824, 1.242], [0.631, 5.05, 1.705], [7.482, 1.617, 5.857], [4.234, 2.415, 1.707]], "Sc": [[9.965, 4.957, 7.24], [2.334, 4.027, 8.551], [2.243, 5.277, 5.434], [2.3, 6.522, 1.889], [4.644, 3.847, 2.983]], "Si": [[7.712, 9.539, 0.366], [3.443, 0.179, 5.935], [3.404, 8.083, 3.985], [8.98, 7.249, 5.128], [8.654, 7.702, 2.234], [6.453, 7.65, 8.918], [6.06, 1.478, 6.599], [8.886, 3.042, 9.25], [4.818, 4.339, 6.348], [7.059, 5.289, 2.163], [1.422, 7.013, 8.208], [3.792, 9.006, 8.537], [6.401, 1.46, 9.503], [3.867, 2.632, 0.178], [8.958, 1.498, 6.574], [4.888, 5.542, 0.033], [1.374, 3.848, 2.573]]}}, "structure_relaxed_by_dft": {"cubic_cell_side_angstrom": 10.41, "positions_angstrom": {"Al": [[9.148, 8.855, 7.733], [2.559, 9.195, 0.888], [9.614, 5.35, 0.681], [0.938, 1.578, 0.466], [1.151, 2.481, 5.454], [0.079, 8.636, 10.381], [6.122, 6.414, 4.795]], "O": [[1.216, 3.816, 4.208], [4.783, 7.315, 4.175], [2.353, 2.395, 10.021], [2.492, 1.408, 5.568], [1.103, 2.387, 2.005], [2.309, 6.816, 4.043], [5.016, 0.631, 5.709], [6.676, 8.384, 10.355], [9.246, 5.696, 5.611], [3.523, 4.856, 7.206], [1.182, 3.713, 6.798], [9.298, 4.641, 9.447], [9.633, 8.305, 6.131], [1.131, 6.378, 6.735], [2.853, 7.71, 8.267], [5.884, 6.149, 9.332], [7.226, 6.899, 2.226], [9.541, 7.449, 3.546], [5.274, 8.471, 8.148], [3.879, 6.553, 0.705], [6.97, 0.534, 0.283], [9.453, 7.155, 0.878], [9.03, 9.471, 9.825], [6.38, 4.94, 3.634], [9.12, 0.195, 7.454], [9.069, 2.893, 7.6], [10.033, 1.753, 5.441], [2.865, 4.546, 2.42], [4.021, 4.151, 4.908], [5.389, 2.938, 6.906], [7.345, 2.797, 9.565], [3.669, 9.527, 10.037], [3.323, 10.181, 7.5], [5.892, 5.498, 6.25], [3.154, 9.274, 5.033], [8.365, 4.62, 1.656], [8.295, 9.247, 1.879], [4.874, 1.802, 9.69], [7.415, 7.489, 4.95], [0.246, 8.063, 8.641], [3.11, 8.617, 2.464], [1.092, 10.227, 0.563], [6.415, 0.789, 8.038], [4.033, 4.206, 9.942], [1.498, 7.799, 0.592], [9.954, 2.148, 10.031], [1.325, 5.608, 9.073], [7.821, 7.696, 8.097], [5.755, 4.83, 1.267], [0.629, 5.036, 1.696], [7.473, 1.64, 5.864], [4.226, 2.427, 1.719]], "Sc": [[9.934, 4.953, 7.196], [2.334, 4.019, 8.53], [2.222, 5.29, 5.428], [2.304, 6.527, 1.881], [4.63, 3.868, 2.996]], "Si": [[7.722, 9.53, 0.366], [3.454, 0.18, 5.931], [3.399, 8.078, 3.984], [8.981, 7.262, 5.132], [8.634, 7.703, 2.243], [6.45, 7.655, 8.91], [6.054, 1.477, 6.604], [8.908, 3.047, 9.249], [4.821, 4.343, 6.351], [7.044, 5.304, 2.19], [1.434, 7.008, 8.201], [3.797, 9.012, 8.527], [6.42, 1.463, 9.506], [3.883, 2.648, 0.184], [8.947, 1.497, 6.568], [4.892, 5.549, 0.041], [1.376, 3.841, 2.565]]}}, "run_times": ["a learned potential's quench at 7 K/ps in LAMMPS, 4 melts to a run, 4 runs (399 atoms): 3,148 to 3,287 s each on 4 vCPUs (Intel Xeon).", "a learned potential's quench of 6 small cells in LAMMPS (81 atoms): 222 s on 4 vCPUs (AMD EPYC).", "r²SCAN relaxation, 6 runs (78 to 81 atoms): 17 to 53 s each on 16 vCPUs (AMD EPYC).", "r²SCAN single point, 6 runs (78 to 81 atoms): 5 to 11 s each on 16 vCPUs (AMD EPYC, Intel Xeon).", "HSE06 single point, 6 runs (78 to 81 atoms): 13 to 21 s each on 16 vCPUs (AMD EPYC, Intel Xeon)."]}